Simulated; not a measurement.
{"subject": "Diffusion of the O vacancy, at charge +2, along the (-111) twin boundary of ZrO2 (monoclinic)", "series": ["Vacancies, alone or with a guest, diffusing along the (-111) twin boundary of ZrO2 (monoclinic), in which the moving element or its charge changes", "Diffusion of the O vacancy, at charge +2, along grain boundaries of ZrO2 (monoclinic), in which the boundary changes"], "method": "Plane-wave PAW r²SCAN, at a cutoff of 540 eV, with no spin–orbit coupling, zero-point energy, tunnelling or entropy. The periodic cell has 360 sites and one defect, 12.0 Å from its images. Its size is fixed, as are the atoms at its second boundary, 17.1 Å away on one side and 14.5 Å on the other side. The perfect crystal's cell has 240 sites, and meshes that are about as dense. A learned potential proposed the defect's forms and the hops between them, some of several atoms at once, within about 4.5 Å of the boundary. An optimiser of ours then relaxed on r²SCAN's forces the forms that might be lowest, and the forms and saddles of the lowest routes, aiming at 0.03 eV/Å, on 2 k-points and with a Gaussian smearing of 0.01 eV. Those runs had no spin. Hops in which atoms pass from site to site in a ring round the cell were left out. Each relaxed hop was traced from end to end, in steps that move no atom by more than about 0.7 Å, so a short one may have no points but its ends and its top. No frequencies were calculated. Each energy is a single point on 2 k-points, with a search for lower electronic states, extrapolated from a smearing of 0.01 eV. In the hybrids that search is the program's lighter one. The other methods are such single points on r²SCAN's deciding structures, on 2 k-points, scaled to their own volume of ZrO2: HSE06 (510 eV, lengths × 0.9964), DD-PBE0 (510 eV, lengths × 0.998) and PBEsol (510 eV, lengths × 0.9955). Lengths, charges and moments are r²SCAN's. DD-PBE0 is a dielectric-dependent hybrid, whose share of exact exchange, 0.206, is one over r²SCAN's electronic permittivity of the host. The cell's charge is fixed, on a uniform background, with no correction for its images. Levels are means over the k-points, counted from the perfect crystal's valence edge. One with little share near the defect is the host's. The cell's charge bends the bands, and so shifts them by tenths of an eV or more. A route is a chain of hops that carries the defect on without end, at least partly along the named direction, and its migration barrier is its highest point over that defect's lowest form. Of the host's atoms only O was sent from site to site, so forms and routes with antisites weren't sought, though any that turned up count. They could raise or lower the barrier. The clean boundary has the crystal's composition, and a strongly bound defect may mean that a real one doesn't. Each migration barrier counts from the lowest state in its own cell, so where the boundary binds the mover it can have a higher one than the crystal and still carry more.", "known_errors": "In random cases with a gap, a second search, twice as hard and on another potential, changed the easiest direction's value by 0.14 eV on average (10% of the mean value), and by over 0.1 eV in 2 of 12, and the other direction's by 0.05 eV on average (3% of the mean value), and by over 0.1 eV in 1 of 10. In tests, mostly of metals' grain boundaries, a new search in a cell of about twice the area changed the easiest direction's value by 0.15 eV on average (8% of the mean value), and by over 0.1 eV in 7 of 12, and the other direction's by 0.13 eV on average (6% of the mean value), and by over 0.1 eV in 3 of 11. One ordered boundary or interface at 0 K isn't a real one, which is more disordered and has many routes.", "lab_check": "This sort missed its lab check, of migration barriers in oxides. The mean error of r²SCAN was 2.69 eV for 6 measured activation energies, none in HfO₂ (75% of their size, with all of ours too low). Differences between movers in one oxide were off by 2.33 eV, or 166% of their measured size. A measured one can include the cost of forming the defect, which a migration barrier doesn't.", "clean_boundary": {"method": "r²SCAN", "crystal": "monoclinic", "disorientation_deg": 105.18, "energy_J_m2": 0.85, "excess_volume_A": -0.06, "work_of_separation_J_m2": 1.47, "roomiest_hole_radius_A": 2.1, "roomiest_hole_radius_in_the_bulk_A": 2.04, "repeat_in_coincidence_cells": 1, "found_by": "A search of 4,340 trials on interatomic potentials, ranked by the learned PET-MAD, varied the grains' slide, the boundary's number of atoms and its repeat, at the crystal's composition. r²SCAN relaxed the lowest candidates, and this is the lowest of those that ended soundly, or the simplest that ties with it.", "electron's_potential_in_the_upper_grain_over_the_lower_eV": 0.1}, "gap_of_the_perfect_crystal_eV": {"r²SCAN": 4.15, "HSE06": 5.25, "DD-PBE0": 5.58, "PBEsol": 3.64}, "doubts": ["Some of these results are doubtful; see the notes after them."], "in_the_perfect_crystal": [{"defect": "the O vacancy", "searched": {"PET-MAD": {"starts": 10, "forms": 2, "paths": 21}, "r²SCAN": {"forms": 2, "paths": 1, "further_tops_looked_at": 2}}, "forms": [{"form": "A", "emptiest_O_site_before_it_was_emptied": {"neighbours_A": {"Zr": [2.05, 2.07, 2.16]}, "next_atom_beyond_those_A": 2.55, "Voronoi_volume_A3": 13.5}, "nearest_atom_to_that_site_now_A": 2.18, "levels": {"r²SCAN": {"highest_filled": {"eV": 0.0, "share_near_the_defect": 0.02}, "lowest_empty": {"eV": 3.81, "share_near_the_defect": 0.79}}, "HSE06": {"highest_filled": {"eV": 0.01, "share_near_the_defect": 0.02}, "lowest_empty": {"eV": 4.89, "share_near_the_defect": 0.79}}}, "over_the_lowest_form_eV": {"r²SCAN": 0.0}}, {"form": "B", "emptiest_O_site_before_it_was_emptied": {"neighbours_A": {"Zr": [2.15, 2.17, 2.26, 2.27]}, "next_atom_beyond_those_A": 2.55, "Voronoi_volume_A3": 12.5}, "nearest_atom_to_that_site_now_A": 2.22, "levels": {"r²SCAN": {"highest_filled": {"eV": 0.0, "share_near_the_defect": 0.02}, "lowest_empty": {"eV": 3.65, "share_near_the_defect": 0.81}}}, "over_the_lowest_form_eV": {"r²SCAN": 0.7}}], "main_hops": [{"hop": 1, "between_forms": ["A", "A"], "atoms_that_move_A": [["O", 2.44]], "O_at_the_top": {"neighbours_A": {"Zr": [2.06, 2.24]}, "next_atom_beyond_those_A": 2.59, "Voronoi_volume_A3": 15.4, "Bader_charge_e": -1.36}, "levels": {"r²SCAN": {"highest_filled": {"eV": -0.01, "share_near_the_defect": 0.04}, "lowest_empty": {"eV": 3.94, "share_near_the_defect": 0.77}}, "HSE06": {"highest_filled": {"eV": -0.0, "share_near_the_defect": 0.03}, "lowest_empty": {"eV": 5.02, "share_near_the_defect": 0.78}}}, "top_over_its_two_ends_eV": {"r²SCAN": [0.7, 0.7]}, "top_over_the_lowest_form_eV": {"r²SCAN": 0.7}}], "lowest_route_in_any_direction": {"hops_in_a_repeat": 2, "repeat_A": 5.33, "highest_hop": 1, "migration_barrier_eV": {"r²SCAN": 0.7, "HSE06": 0.75, "DD-PBE0": 0.74, "PBEsol": 0.68}}}], "at_the_boundary": [{"defect": "the O vacancy", "searched": {"PET-MAD": {"starts": 54, "forms": 35, "paths": 262}, "r²SCAN": {"forms": 17, "paths": 11, "further_tops_looked_at": 3}}, "forms": [{"form": "A", "emptiest_O_site_before_it_was_emptied": {"height_A": 1.24, "neighbours_A": {"Zr": [2.09, 2.1, 2.2]}, "next_atom_beyond_those_A": 2.49, "Voronoi_volume_A3": 13.5}, "nearest_atom_to_that_site_now_A": 2.11, "levels": {"r²SCAN": {"highest_filled": {"eV": 0.19, "share_near_the_defect": 0.0}, "lowest_empty": {"eV": 4.02, "share_near_the_defect": 0.3}}, "HSE06": {"highest_filled": {"eV": 0.2, "share_near_the_defect": 0.0}, "lowest_empty": {"eV": 5.11, "share_near_the_defect": 0.32}}}, "over_the_lowest_form_eV": {"r²SCAN": 0.0}}, {"form": "B", "emptiest_O_site_before_it_was_emptied": {"height_A": 0.19, "neighbours_A": {"Zr": [2.0, 2.06, 2.15]}, "next_atom_beyond_those_A": 2.42, "Voronoi_volume_A3": 12.1}, "nearest_atom_to_that_site_now_A": 2.07, "levels": {"r²SCAN": {"highest_filled": {"eV": 0.2, "share_near_the_defect": 0.0}, "lowest_empty": {"eV": 3.84, "share_near_the_defect": 0.52}}, "HSE06": {"highest_filled": {"eV": 0.2, "share_near_the_defect": 0.0}, "lowest_empty": {"eV": 4.9, "share_near_the_defect": 0.54}}}, "over_the_lowest_form_eV": {"r²SCAN": 0.05}}, {"form": "C", "emptiest_O_site_before_it_was_emptied": {"height_A": 0.19, "neighbours_A": {"Zr": [2.0, 2.06, 2.15]}, "next_atom_beyond_those_A": 2.42, "Voronoi_volume_A3": 12.1}, "nearest_atom_to_that_site_now_A": 2.08, "levels": {"r²SCAN": {"highest_filled": {"eV": 0.2, "share_near_the_defect": 0.0}, "lowest_empty": {"eV": 3.83, "share_near_the_defect": 0.53}}}, "over_the_lowest_form_eV": {"r²SCAN": 0.05}}, {"form": "D", "emptiest_O_site_before_it_was_emptied": {"height_A": 1.01, "neighbours_A": {"Zr": [2.03, 2.12, 2.24]}, "next_atom_beyond_those_A": 2.47, "Voronoi_volume_A3": 12.9}, "nearest_atom_to_that_site_now_A": 2.1, "levels": {"r²SCAN": {"highest_filled": {"eV": 0.22, "share_near_the_defect": 0.0}, "lowest_empty": {"eV": 3.9, "share_near_the_defect": 0.63}}}, "over_the_lowest_form_eV": {"r²SCAN": 0.07}}, {"form": "E", "emptiest_O_site_before_it_was_emptied": {"height_A": 1.01, "neighbours_A": {"Zr": [2.03, 2.12, 2.24]}, "next_atom_beyond_those_A": 2.47, "Voronoi_volume_A3": 12.9}, "nearest_atom_to_that_site_now_A": 2.11, "levels": {"r²SCAN": {"highest_filled": {"eV": 0.21, "share_near_the_defect": 0.0}, "lowest_empty": {"eV": 3.87, "share_near_the_defect": 0.64}}}, "over_the_lowest_form_eV": {"r²SCAN": 0.08}}, {"form": "F", "emptiest_O_site_before_it_was_emptied": {"height_A": 0.46, "neighbours_A": {"Zr": [2.11, 2.12, 2.14]}, "next_atom_beyond_those_A": 2.47, "Voronoi_volume_A3": 13.1}, "nearest_atom_to_that_site_now_A": 1.96, "levels": {"r²SCAN": {"highest_filled": {"eV": 0.2, "share_near_the_defect": 0.0}, "lowest_empty": {"eV": 3.8, "share_near_the_defect": 0.61}}}, "over_the_lowest_form_eV": {"r²SCAN": 0.41}}, {"form": "G", "emptiest_O_site_before_it_was_emptied": {"height_A": 0.19, "neighbours_A": {"Zr": [2.0, 2.06, 2.15]}, "next_atom_beyond_those_A": 2.42, "Voronoi_volume_A3": 12.1}, "nearest_atom_to_that_site_now_A": 2.08, "host_atoms_well_off_their_sites": 1, "levels": {"r²SCAN": {"highest_filled": {"eV": 0.19, "share_near_the_defect": 0.0}, "lowest_empty": {"eV": 3.82, "share_near_the_defect": 0.43}}}, "over_the_lowest_form_eV": {"r²SCAN": 0.43}}, {"form": "H", "emptiest_O_site_before_it_was_emptied": {"height_A": 1.84, "neighbours_A": {"Zr": [2.18, 2.19, 2.2, 2.21]}, "next_atom_beyond_those_A": 2.47, "Voronoi_volume_A3": 12.0}, "nearest_atom_to_that_site_now_A": 2.01, "levels": {"r²SCAN": {"highest_filled": {"eV": 0.18, "share_near_the_defect": 0.0}, "lowest_empty": {"eV": 4.02, "share_near_the_defect": 0.06}}}, "over_the_lowest_form_eV": {"r²SCAN": 0.63}}, {"form": "I", "emptiest_O_site_before_it_was_emptied": {"height_A": 1.59, "neighbours_A": {"Zr": [2.1, 2.25, 2.25, 2.26], "O": [2.42, 2.52, 2.57, 2.7, 2.7]}, "next_atom_beyond_those_A": 3.14, "Voronoi_volume_A3": 12.2}, "nearest_atom_to_that_site_now_A": 2.05, "levels": {"r²SCAN": {"highest_filled": {"eV": 0.21, "share_near_the_defect": 0.0}, "lowest_empty": {"eV": 3.85, "share_near_the_defect": 0.54}}}, "over_the_lowest_form_eV": {"r²SCAN": 0.65}}, {"form": "J", "emptiest_O_site_before_it_was_emptied": {"height_A": 2.58, "neighbours_A": {"Zr": [2.07, 2.1, 2.13]}, "next_atom_beyond_those_A": 2.57, "Voronoi_volume_A3": 13.4}, "nearest_atom_to_that_site_now_A": 2.08, "levels": {"r²SCAN": {"highest_filled": {"eV": 0.21, "share_near_the_defect": 0.0}, "lowest_empty": {"eV": 3.84, "share_near_the_defect": 0.63}}}, "over_the_lowest_form_eV": {"r²SCAN": 0.7}}, {"form": "K", "emptiest_O_site_before_it_was_emptied": {"height_A": 0.04, "neighbours_A": {"Zr": [2.1, 2.27, 2.32], "O": [2.54, 2.57, 2.69, 2.7]}, "next_atom_beyond_those_A": 2.79, "Voronoi_volume_A3": 13.9}, "nearest_atom_to_that_site_now_A": 1.62, "host_atoms_well_off_their_sites": 1, "levels": {"r²SCAN": {"highest_filled": {"eV": 0.19, "share_near_the_defect": 0.0}, "lowest_empty": {"eV": 3.92, "share_near_the_defect": 0.41}}}, "over_the_lowest_form_eV": {"r²SCAN": 0.73}}], "main_hops": [{"hop": 1, "between_forms": ["B", "A"], "atoms_that_move_A": [["O", 1.75]], "O_at_the_top": {"height_A": 0.4, "neighbours_A": {"Zr": [1.99, 2.28]}, "next_atom_beyond_those_A": 2.58, "Voronoi_volume_A3": 15.0, "Bader_charge_e": -1.35}, "levels": {"r²SCAN": {"highest_filled": {"eV": 0.19, "share_near_the_defect": 0.0}, "lowest_empty": {"eV": 4.01, "share_near_the_defect": 0.37}}}, "top_over_its_two_ends_eV": {"r²SCAN": [0.17, 0.22]}, "top_over_the_lowest_form_eV": {"r²SCAN": 0.22}}, {"hop": 2, "between_forms": ["A", "F"], "atoms_that_move_A": [["O", 2.15], ["O", 1.98]], "O_at_the_top": {"height_A": 1.26, "neighbours_A": {"Zr": [2.05, 2.11, 2.3]}, "next_atom_beyond_those_A": 2.57, "Voronoi_volume_A3": 14.5, "Bader_charge_e": -1.35}, "levels": {"r²SCAN": {"highest_filled": {"eV": 0.18, "share_near_the_defect": 0.0}, "lowest_empty": {"eV": 4.03, "share_near_the_defect": 0.17}}}, "top_over_its_two_ends_eV": {"r²SCAN": [0.65, 0.24]}, "top_over_the_lowest_form_eV": {"r²SCAN": 0.65}}, {"hop": 3, "between_forms": ["F", "H"], "atoms_that_move_A": [["O", 1.5]], "O_at_the_top": {"height_A": 0.78, "neighbours_A": {"Zr": [1.97, 1.99]}, "next_atom_beyond_those_A": 2.84, "Voronoi_volume_A3": 16.7, "Bader_charge_e": -1.32}, "levels": {"r²SCAN": {"highest_filled": {"eV": 0.18, "share_near_the_defect": 0.0}, "lowest_empty": {"eV": 4.03, "share_near_the_defect": 0.09}}}, "top_over_its_two_ends_eV": {"r²SCAN": [0.24, 0.03]}, "top_over_the_lowest_form_eV": {"r²SCAN": 0.65}}, {"hop": 4, "between_forms": ["K", "H"], "atoms_that_move_A": [["O", 1.28]], "O_at_the_top": {"height_A": 0.43, "neighbours_A": {"Zr": [2.03, 2.07]}, "next_atom_beyond_those_A": 2.64, "Voronoi_volume_A3": 16.6, "Bader_charge_e": -1.39}, "levels": {"r²SCAN": {"highest_filled": {"eV": 0.18, "share_near_the_defect": 0.0}, "lowest_empty": {"eV": 3.97, "share_near_the_defect": 0.49}}}, "top_over_its_two_ends_eV": {"r²SCAN": [0.02, 0.13]}, "top_over_the_lowest_form_eV": {"r²SCAN": 0.75}}, {"hop": 5, "between_forms": ["B", "F"], "atoms_that_move_A": [["O", 2.37]], "O_at_the_top": {"height_A": 0.04, "neighbours_A": {"Zr": [2.04, 2.15, 2.44, 2.65], "O": [2.47, 2.51, 2.53, 2.56]}, "next_atom_beyond_those_A": 3.08, "Voronoi_volume_A3": 14.0, "Bader_charge_e": -1.35}, "levels": {"r²SCAN": {"highest_filled": {"eV": 0.2, "share_near_the_defect": 0.0}, "lowest_empty": {"eV": 3.82, "share_near_the_defect": 0.5}}, "HSE06": {"highest_filled": {"eV": 0.21, "share_near_the_defect": 0.0}, "lowest_empty": {"eV": 4.89, "share_near_the_defect": 0.51}}}, "top_over_its_two_ends_eV": {"r²SCAN": [0.75, 0.38]}, "top_over_the_lowest_form_eV": {"r²SCAN": 0.8}}, {"hop": 6, "between_forms": ["D", "F"], "atoms_that_move_A": [["O", 2.17]], "O_at_the_top": {"height_A": 0.37, "neighbours_A": {"Zr": [2.03, 2.39, 2.46], "O": [2.46, 2.49]}, "next_atom_beyond_those_A": 2.84, "Voronoi_volume_A3": 15.9, "Bader_charge_e": -1.35}, "levels": {"r²SCAN": {"highest_filled": {"eV": 0.2, "share_near_the_defect": 0.0}, "lowest_empty": {"eV": 3.99, "share_near_the_defect": 0.58}}}, "top_over_its_two_ends_eV": {"r²SCAN": [0.76, 0.42]}, "top_over_the_lowest_form_eV": {"r²SCAN": 0.83}}, {"hop": 7, "between_forms": ["K", "E"], "atoms_that_move_A": [["O", 2.19], ["O", 2.0], ["O", 1.05]], "O_at_the_top": {"height_A": 0.17, "neighbours_A": {"Zr": [2.0, 2.11]}, "next_atom_beyond_those_A": 2.52, "Voronoi_volume_A3": 15.7, "Bader_charge_e": -1.36}, "levels": {"r²SCAN": {"highest_filled": {"eV": 0.18, "share_near_the_defect": 0.0}, "lowest_empty": {"eV": 4.04, "share_near_the_defect": 0.44}}, "HSE06": {"highest_filled": {"eV": 0.19, "share_near_the_defect": 0.0}, "lowest_empty": {"eV": 5.11, "share_near_the_defect": 0.57}}}, "top_over_its_two_ends_eV": {"r²SCAN": [0.35, 0.99]}, "top_over_the_lowest_form_eV": {"r²SCAN": 1.07}}], "lowest_route_along_[101]": {"hops_in_a_repeat": 3, "repeat_A": {"[101]": 6.78, "normal to [101]": 0.0}, "highest_hop": 5, "migration_barrier_eV": {"r²SCAN": 0.8, "HSE06": 0.85, "DD-PBE0": 0.84, "PBEsol": 0.75}}, "lowest_route_along_the_normal_to_[101]": {"hops_in_a_repeat": 5, "repeat_A": {"[101]": 3.25, "normal to [101]": 6.58}, "highest_hop": 7, "migration_barrier_eV": {"r²SCAN": 1.07, "HSE06": 1.06, "DD-PBE0": 1.05, "PBEsol": 1.05}}}], "result": {"in the perfect crystal": {"migration_barrier_eV": {"r²SCAN": 0.7, "HSE06": 0.75, "DD-PBE0": 0.74, "PBEsol": 0.68}}, "along [101]": {"migration_barrier_eV": {"r²SCAN": 0.8, "HSE06": 0.85, "DD-PBE0": 0.84, "PBEsol": 0.75}}, "along the normal to [101]": {"migration_barrier_eV": {"r²SCAN": 1.07, "HSE06": 1.06, "DD-PBE0": 1.05, "PBEsol": 1.05}}, "easiest_direction_less_the_perfect_crystal_eV": {"r²SCAN": 0.09, "HSE06": 0.1, "DD-PBE0": 0.1, "PBEsol": 0.08}, "agreement": "The methods agree on the sign. In r²SCAN, HSE06, DD-PBE0 and PBEsol the migration barrier is higher along the boundary. They span 0.02 eV, or 20% of the largest. A charged cell gives no segregation energy, so this doesn't say whether the boundary carries more or less than the crystal. A barrier can be higher only because the defect is bound.", "log10_rates": {"about": "The common logarithm of (kT/h) exp(−E/kT), per second, with that migration barrier as E. The prefactor is assumed, and entropies and correlation are left out, so it may be off by a few powers of ten. It's for a defect that is already there.", "at_400_C": {"easiest direction": {"r²SCAN": 7.2, "HSE06": 6.8, "DD-PBE0": 6.9, "PBEsol": 7.5, "spread": 0.7}, "perfect crystal": {"r²SCAN": 7.9, "HSE06": 7.5, "DD-PBE0": 7.6, "PBEsol": 8.1, "spread": 0.6}}, "at_1000_C": {"easiest direction": {"r²SCAN": 10.3, "HSE06": 10.1, "DD-PBE0": 10.1, "PBEsol": 10.5, "spread": 0.4}, "perfect crystal": {"r²SCAN": 10.7, "HSE06": 10.5, "DD-PBE0": 10.5, "PBEsol": 10.7, "spread": 0.2}}}}, "structures": {"of": "the O vacancy, at the boundary, relaxed in r²SCAN", "cell_A": [[10.3094, -6.578, 0.0], [10.0353, 6.578, 0.0], [3.0369, 1.3184, 31.6269]], "boundary_at_z_A": 15.81, "symbols": "Zr Zr Zr Zr Zr Zr Zr Zr Zr Zr Zr Zr Zr Zr Zr O O O O O O O O O O O O O O O O O O O O O O O O O O O O O O O O O Zr Zr Zr Zr Zr Zr Zr Zr Zr Zr Zr Zr Zr Zr Zr Zr Zr Zr Zr Zr Zr Zr Zr Zr Zr Zr Zr Zr Zr Zr Zr Zr Zr Zr Zr Zr Zr Zr Zr Zr Zr Zr Zr Zr Zr Zr Zr Zr Zr Zr Zr Zr Zr Zr Zr Zr Zr Zr Zr Zr Zr Zr Zr Zr Zr Zr Zr Zr Zr Zr Zr Zr Zr Zr Zr Zr Zr Zr Zr Zr Zr Zr Zr Zr Zr Zr Zr Zr Zr Zr Zr Zr Zr Zr Zr Zr Zr Zr Zr Zr Zr Zr Zr Zr Zr O O O O O O O O O O O O O O O O O O O O O O O O O O O O O O O O O O O O O O O O O O O O O O O O O O O O O O O O O O O O O O O O O O O O O O O O O O O O O O O O O O O O O O O O O O O O O O O O O O O O O O O O O O O O O O O O O O O O O O O O O O O O O O O O O O O O O O O O O O O O O O O O O O O O O O O O O O O O O O O O O O O O O O O O O O O O O O O O O O O O O O O O O O O O O O O O O O O O O O O O O O O O O O", "lowest_form_A": [[4.74, 4.85, 0.53], [8.14, 2.15, 29.0], [6.35, 5.11, 29.28], [9.8, 5.69, 29.49], [4.66, 2.11, 29.65], [11.52, 4.85, 0.53], [14.92, 2.15, 29.0], [13.13, 5.11, 29.28], [16.59, 5.69, 29.49], [11.44, 2.11, 29.65], [18.3, 4.85, 0.53], [21.7, 2.15, 29.0], [19.92, 5.11, 29.28], [23.37, 5.69, 29.49], [18.23, 2.11, 29.65], [6.68, 3.96, 0.04], [1.56, 0.5, 0.26], [4.55, 2.66, 0.43], [6.22, 3.06, 28.46], [11.67, 6.52, 28.69], [8.37, 4.24, 29.06], [4.51, 4.2, 29.84], [7.84, 6.51, 29.96], [6.7, 1.3, 30.26], [9.48, 2.33, 30.48], [5.84, 5.93, 31.31], [13.46, 3.96, 0.04], [8.34, 0.5, 0.26], [11.33, 2.66, 0.43], [13.0, 3.06, 28.46], [18.45, 6.52, 28.69], [15.15, 4.24, 29.06], [11.3, 4.2, 29.84], [14.62, 6.51, 29.96], [13.48, 1.3, 30.26], [16.26, 2.33, 30.48], [12.63, 5.93, 31.31], [20.24, 3.96, 0.04], [15.12, 0.5, 0.26], [18.11, 2.66, 0.43], [19.78, 3.06, 28.46], [25.24, 6.52, 28.69], [21.93, 4.24, 29.06], [18.08, 4.2, 29.84], [21.4, 6.51, 29.96], [20.26, 1.3, 30.26], [23.04, 2.33, 30.48], [19.41, 5.93, 31.31], [6.59, 1.86, 0.73], [3.35, 1.18, 1.13], [8.31, 4.82, 1.24], [1.49, 2.4, 3.72], [6.54, 5.99, 3.99], [3.27, 5.36, 4.16], [5.04, 2.42, 4.41], [8.29, 6.55, 6.89], [3.28, 3.6, 7.14], [6.78, 2.94, 7.33], [5.02, 6.57, 7.58], [5.02, 4.12, 10.06], [6.8, 1.18, 10.31], [3.52, 0.55, 10.47], [8.58, 4.14, 10.75], [8.55, 1.71, 13.24], [6.7, 5.36, 13.31], [3.47, 4.66, 13.74], [5.3, 1.73, 13.93], [8.39, 5.76, 16.42], [3.05, 2.03, 16.5], [6.86, 2.66, 16.78], [4.92, 5.95, 17.13], [8.42, 1.56, 19.6], [6.62, 4.49, 19.81], [9.88, 5.2, 20.01], [4.88, 1.56, 20.19], [4.89, 3.97, 22.72], [9.9, 6.92, 22.99], [3.15, 0.99, 23.13], [8.16, 3.95, 23.41], [8.17, 6.36, 25.9], [9.94, 2.71, 26.12], [6.43, 3.38, 26.3], [11.44, 6.34, 26.54], [13.37, 1.86, 0.73], [10.13, 1.17, 1.13], [15.09, 4.82, 1.24], [8.27, 2.4, 3.72], [13.32, 5.99, 3.99], [10.05, 5.36, 4.16], [11.82, 2.42, 4.41], [15.08, 6.55, 6.89], [10.06, 3.6, 7.14], [13.56, 2.94, 7.32], [11.8, 6.57, 7.57], [11.81, 4.13, 10.06], [13.58, 1.19, 10.31], [10.31, 0.54, 10.48], [15.36, 4.15, 10.76], [15.32, 1.74, 13.25], [13.49, 5.38, 13.34], [10.24, 4.68, 13.74], [12.12, 1.7, 13.97], [15.2, 5.77, 16.47], [10.11, 2.15, 16.63], [13.48, 2.81, 16.83], [11.65, 5.7, 17.13], [15.2, 1.62, 19.62], [13.4, 4.53, 19.82], [16.69, 5.21, 20.01], [11.69, 1.56, 20.23], [11.67, 3.97, 22.72], [16.68, 6.93, 22.98], [9.94, 0.99, 23.16], [14.94, 3.95, 23.41], [14.95, 6.36, 25.9], [16.72, 2.72, 26.12], [13.21, 3.38, 26.3], [18.22, 6.33, 26.54], [20.16, 1.86, 0.73], [16.91, 1.17, 1.13], [21.88, 4.82, 1.24], [15.05, 2.4, 3.72], [20.1, 6.0, 3.99], [16.83, 5.36, 4.16], [18.6, 2.42, 4.41], [21.86, 6.55, 6.9], [16.84, 3.6, 7.14], [20.34, 2.95, 7.32], [18.59, 6.57, 7.58], [18.59, 4.14, 10.07], [20.35, 1.19, 10.29], [17.08, 0.56, 10.47], [22.13, 4.15, 10.75], [22.06, 1.72, 13.2], [20.31, 5.37, 13.38], [17.03, 4.71, 13.75], [18.87, 1.71, 13.95], [21.97, 5.7, 16.49], [16.84, 2.23, 16.63], [20.21, 2.77, 16.86], [18.51, 5.74, 17.11], [21.95, 1.6, 19.57], [20.19, 4.54, 19.85], [23.46, 5.22, 20.04], [18.45, 1.55, 20.23], [18.45, 3.97, 22.73], [23.46, 6.93, 23.0], [16.72, 0.99, 23.16], [21.73, 3.95, 23.42], [21.73, 6.36, 25.91], [23.5, 2.71, 26.12], [19.99, 3.38, 26.31], [25.0, 6.33, 26.55], [5.29, 0.3, 1.25], [1.74, 2.63, 1.59], [6.32, 5.72, 1.83], [3.52, 4.88, 2.16], [6.3, 2.33, 2.8], [3.5, 1.48, 3.19], [8.08, 4.61, 3.43], [1.31, 0.34, 3.84], [5.23, 4.46, 4.35], [5.27, 0.2, 4.74], [3.04, 3.32, 4.94], [6.98, 2.51, 5.32], [6.33, 6.46, 6.0], [3.5, 5.63, 6.38], [4.8, 2.19, 6.59], [8.09, 4.5, 7.02], [1.97, 2.04, 7.49], [5.26, 4.35, 7.91], [6.56, 0.92, 8.12], [6.98, 6.66, 8.49], [3.08, 4.03, 9.18], [7.02, 3.22, 9.57], [4.79, 6.35, 9.75], [4.82, 2.08, 10.15], [8.74, 6.2, 10.66], [1.96, 1.94, 11.05], [6.55, 5.08, 11.29], [3.76, 4.22, 11.71], [6.55, 1.66, 12.34], [3.73, 0.83, 12.65], [8.32, 3.9, 12.91], [4.76, 6.25, 13.36], [5.52, 3.85, 14.03], [8.44, 6.04, 14.25], [3.32, 2.58, 14.42], [7.24, 1.87, 14.83], [10.35, 5.57, 15.62], [6.38, 6.71, 15.93], [5.12, 1.67, 16.2], [8.6, 3.68, 16.3], [8.25, 1.33, 17.42], [6.52, 4.63, 17.46], [9.59, 5.83, 18.03], [3.58, 1.8, 18.51], [6.41, 2.45, 18.94], [5.12, 5.96, 19.27], [8.59, 3.64, 19.56], [7.89, 6.06, 20.16], [4.65, 3.76, 20.52], [10.11, 7.23, 20.75], [2.93, 1.48, 21.1], [6.86, 4.0, 21.78], [9.66, 4.9, 22.17], [5.11, 1.76, 22.36], [5.1, 6.03, 22.76], [7.95, 1.9, 23.33], [7.92, 6.15, 23.71], [3.37, 3.02, 23.91], [6.19, 3.9, 24.29], [10.13, 6.4, 24.96], [6.17, 7.26, 25.33], [8.39, 4.16, 25.56], [5.14, 1.84, 25.87], [4.43, 4.27, 26.5], [7.95, 1.96, 26.82], [6.63, 5.43, 27.12], [9.45, 6.31, 27.5], [3.43, 2.0, 28.04], [12.07, 0.3, 1.25], [8.52, 2.63, 1.59], [13.1, 5.72, 1.83], [10.3, 4.88, 2.16], [13.08, 2.33, 2.8], [10.28, 1.48, 3.19], [14.87, 4.61, 3.43], [8.1, 0.34, 3.84], [12.02, 4.46, 4.35], [12.05, 0.2, 4.75], [9.82, 3.32, 4.94], [13.77, 2.51, 5.32], [13.11, 6.46, 6.0], [10.28, 5.63, 6.38], [11.58, 2.19, 6.58], [14.87, 4.5, 7.02], [8.75, 2.04, 7.48], [12.04, 4.35, 7.91], [13.34, 0.92, 8.12], [13.77, 6.66, 8.49], [9.86, 4.02, 9.18], [13.8, 3.23, 9.56], [11.57, 6.34, 9.75], [11.61, 2.08, 10.17], [15.52, 6.2, 10.66], [8.77, 1.92, 11.08], [13.34, 5.07, 11.3], [10.54, 4.22, 11.7], [13.33, 1.66, 12.36], [10.55, 0.8, 12.71], [15.1, 3.94, 12.92], [11.55, 6.23, 13.25], [12.3, 3.89, 14.1], [15.23, 6.1, 14.3], [10.16, 2.59, 14.46], [14.04, 1.92, 14.85], [17.16, 5.57, 15.64], [13.11, 6.63, 15.88], [12.05, 1.34, 16.2], [15.33, 3.73, 16.28], [11.48, 3.63, 17.05], [14.95, 1.43, 17.44], [13.6, 4.85, 17.64], [16.43, 5.95, 18.04], [10.41, 1.6, 18.62], [13.21, 2.5, 18.99], [11.86, 5.94, 19.27], [15.4, 3.67, 19.6], [14.68, 6.1, 20.15], [11.42, 3.76, 20.54], [16.91, 7.24, 20.77], [9.71, 1.53, 21.14], [13.64, 4.01, 21.79], [16.45, 4.9, 22.17], [11.91, 1.76, 22.4], [11.88, 6.03, 22.75], [14.73, 1.9, 23.34], [14.71, 6.17, 23.7], [10.15, 3.03, 23.91], [12.97, 3.91, 24.3], [16.91, 6.4, 24.96], [12.96, 7.26, 25.32], [15.18, 4.16, 25.56], [11.92, 1.84, 25.87], [11.21, 4.27, 26.5], [14.74, 1.96, 26.82], [13.41, 5.43, 27.11], [16.23, 6.31, 27.5], [10.21, 2.0, 28.04], [18.85, 0.3, 1.25], [15.3, 2.63, 1.59], [19.88, 5.72, 1.84], [17.08, 4.88, 2.16], [19.87, 2.33, 2.8], [17.07, 1.48, 3.19], [21.65, 4.61, 3.43], [14.88, 0.34, 3.84], [18.8, 4.46, 4.35], [18.83, 0.2, 4.74], [16.6, 3.32, 4.94], [20.55, 2.51, 5.32], [19.89, 6.46, 6.01], [17.06, 5.63, 6.38], [18.36, 2.19, 6.58], [21.65, 4.5, 7.02], [15.53, 2.04, 7.49], [18.82, 4.36, 7.91], [20.12, 0.92, 8.12], [20.55, 6.66, 8.5], [16.64, 4.04, 9.18], [20.58, 3.24, 9.56], [18.35, 6.34, 9.75], [18.38, 2.09, 10.14], [22.32, 6.2, 10.67], [15.53, 1.94, 11.08], [20.12, 5.08, 11.32], [17.32, 4.22, 11.7], [20.08, 1.67, 12.32], [17.28, 0.83, 12.67], [21.87, 3.93, 12.9], [18.35, 6.24, 13.25], [19.08, 3.89, 14.08], [22.17, 6.02, 14.32], [16.93, 2.62, 14.45], [20.81, 1.9, 14.8], [24.07, 5.09, 15.82], [19.98, 6.55, 15.83], [18.8, 1.38, 16.16], [22.03, 3.62, 16.3], [18.26, 3.66, 17.07], [21.64, 1.3, 17.43], [20.41, 4.84, 17.67], [23.21, 5.93, 18.07], [17.16, 1.62, 18.61], [19.98, 2.49, 19.0], [18.66, 5.95, 19.28], [22.17, 3.66, 19.63], [21.48, 6.09, 20.24], [18.21, 3.76, 20.55], [23.7, 7.25, 20.78], [16.5, 1.52, 21.15], [20.42, 4.01, 21.82], [23.25, 4.9, 22.19], [18.69, 1.75, 22.4], [18.66, 6.03, 22.76], [21.52, 1.89, 23.32], [21.49, 6.16, 23.72], [16.93, 3.03, 23.92], [19.76, 3.91, 24.3], [23.69, 6.4, 24.97], [19.74, 7.26, 25.33], [21.96, 4.15, 25.56], [18.7, 1.84, 25.87], [17.99, 4.27, 26.51], [21.52, 1.96, 26.82], [20.2, 5.43, 27.11], [23.02, 6.31, 27.5], [16.99, 2.0, 28.04]], "top_of_the_easiest_route_A": [[4.74, 4.85, 0.53], [8.14, 2.15, 29.0], [6.35, 5.11, 29.28], [9.8, 5.69, 29.49], [4.66, 2.11, 29.65], [11.52, 4.85, 0.53], [14.92, 2.15, 29.0], [13.13, 5.11, 29.28], [16.59, 5.69, 29.49], [11.44, 2.11, 29.65], [18.3, 4.85, 0.53], [21.7, 2.15, 29.0], [19.92, 5.11, 29.28], [23.37, 5.69, 29.49], [18.23, 2.11, 29.65], [6.68, 3.96, 0.04], [1.56, 0.5, 0.26], [4.55, 2.66, 0.43], [6.22, 3.06, 28.46], [11.67, 6.52, 28.69], [8.37, 4.24, 29.06], [4.51, 4.2, 29.84], [7.84, 6.51, 29.96], [6.7, 1.3, 30.26], [9.48, 2.33, 30.48], [5.84, 5.93, 31.31], [13.46, 3.96, 0.04], [8.34, 0.5, 0.26], [11.33, 2.66, 0.43], [13.0, 3.06, 28.46], [18.45, 6.52, 28.69], [15.15, 4.24, 29.06], [11.3, 4.2, 29.84], [14.62, 6.51, 29.96], [13.48, 1.3, 30.26], [16.26, 2.33, 30.48], [12.63, 5.93, 31.31], [20.24, 3.96, 0.04], [15.12, 0.5, 0.26], [18.11, 2.66, 0.43], [19.78, 3.06, 28.46], [25.24, 6.52, 28.69], [21.93, 4.24, 29.06], [18.08, 4.2, 29.84], [21.4, 6.51, 29.96], [20.26, 1.3, 30.26], [23.04, 2.33, 30.48], [19.41, 5.93, 31.31], [6.59, 1.86, 0.73], [3.34, 1.18, 1.13], [8.31, 4.82, 1.24], [1.47, 2.4, 3.72], [6.53, 6.0, 3.99], [3.25, 5.36, 4.16], [5.02, 2.42, 4.41], [8.26, 6.56, 6.9], [3.25, 3.61, 7.14], [6.75, 2.96, 7.33], [4.99, 6.58, 7.58], [4.98, 4.15, 10.06], [6.75, 1.2, 10.32], [3.47, 0.56, 10.48], [8.53, 4.17, 10.76], [8.48, 1.73, 13.25], [6.68, 5.42, 13.37], [3.42, 4.72, 13.71], [5.23, 1.75, 13.94], [8.36, 5.92, 16.45], [3.17, 2.19, 16.62], [6.53, 2.65, 16.85], [4.92, 5.71, 17.05], [8.46, 1.58, 19.56], [6.68, 4.48, 19.83], [9.93, 5.2, 20.0], [4.9, 1.52, 20.22], [4.9, 3.95, 22.71], [9.92, 6.91, 22.98], [3.17, 0.98, 23.14], [8.19, 3.94, 23.41], [8.18, 6.36, 25.9], [9.95, 2.7, 26.12], [6.44, 3.38, 26.3], [11.45, 6.33, 26.54], [13.37, 1.86, 0.73], [10.12, 1.18, 1.13], [15.09, 4.82, 1.24], [8.25, 2.4, 3.72], [13.31, 6.0, 3.99], [10.03, 5.36, 4.16], [11.8, 2.42, 4.42], [15.04, 6.56, 6.9], [10.03, 3.61, 7.15], [13.53, 2.96, 7.33], [11.78, 6.58, 7.58], [11.76, 4.14, 10.08], [13.54, 1.2, 10.31], [10.26, 0.57, 10.47], [15.31, 4.17, 10.78], [15.28, 1.76, 13.24], [13.42, 5.39, 13.4], [10.17, 4.65, 13.76], [12.06, 1.7, 13.93], [15.18, 5.78, 16.47], [10.18, 2.26, 16.61], [13.56, 2.77, 16.83], [11.73, 5.68, 17.18], [15.24, 1.55, 19.56], [13.46, 4.49, 19.84], [16.72, 5.21, 20.0], [11.72, 1.53, 20.21], [11.7, 3.95, 22.71], [16.71, 6.92, 22.98], [9.96, 0.98, 23.13], [14.98, 3.94, 23.41], [14.96, 6.36, 25.9], [16.73, 2.7, 26.12], [13.22, 3.38, 26.3], [18.23, 6.33, 26.54], [20.15, 1.86, 0.73], [16.9, 1.18, 1.13], [21.87, 4.82, 1.24], [15.03, 2.4, 3.72], [20.09, 6.0, 3.99], [16.81, 5.36, 4.16], [18.58, 2.42, 4.42], [21.83, 6.56, 6.9], [16.81, 3.61, 7.15], [20.31, 2.96, 7.33], [18.56, 6.58, 7.58], [18.54, 4.15, 10.07], [20.32, 1.2, 10.3], [17.04, 0.56, 10.48], [22.09, 4.16, 10.74], [22.03, 1.75, 13.24], [20.24, 5.4, 13.33], [16.97, 4.72, 13.76], [18.85, 1.77, 13.93], [21.96, 5.79, 16.47], [16.82, 2.23, 16.63], [20.26, 2.82, 16.85], [18.5, 5.78, 17.09], [21.99, 1.58, 19.57], [20.21, 4.53, 19.82], [23.51, 5.17, 19.98], [18.48, 1.54, 20.21], [18.48, 3.96, 22.71], [23.49, 6.9, 22.98], [16.74, 0.98, 23.14], [21.75, 3.94, 23.4], [21.74, 6.36, 25.89], [23.51, 2.7, 26.12], [20.0, 3.38, 26.3], [25.01, 6.33, 26.54], [5.28, 0.3, 1.25], [1.73, 2.63, 1.59], [6.32, 5.72, 1.84], [3.52, 4.88, 2.16], [6.29, 2.34, 2.81], [3.49, 1.48, 3.2], [8.07, 4.61, 3.43], [1.3, 0.35, 3.84], [5.22, 4.47, 4.36], [5.24, 0.2, 4.75], [3.02, 3.32, 4.94], [6.97, 2.51, 5.33], [6.3, 6.48, 6.01], [3.47, 5.64, 6.38], [4.77, 2.2, 6.59], [8.06, 4.51, 7.02], [1.94, 2.06, 7.49], [5.23, 4.37, 7.92], [6.52, 0.94, 8.14], [6.96, 6.66, 8.5], [3.04, 4.04, 9.17], [6.98, 3.25, 9.58], [4.75, 6.36, 9.75], [4.78, 2.1, 10.18], [8.71, 6.22, 10.68], [1.93, 1.95, 11.07], [6.51, 5.1, 11.32], [3.7, 4.24, 11.68], [6.48, 1.66, 12.38], [3.64, 0.84, 12.7], [8.25, 3.96, 12.94], [4.73, 6.29, 13.24], [5.43, 3.92, 14.01], [8.56, 6.14, 14.29], [3.31, 2.62, 14.45], [7.21, 2.15, 14.9], [6.35, 6.63, 15.82], [5.11, 1.36, 16.12], [9.73, 4.54, 15.86], [4.64, 3.63, 17.09], [8.27, 1.6, 17.36], [6.99, 4.63, 17.35], [9.69, 5.94, 18.0], [3.6, 1.57, 18.58], [6.43, 2.46, 18.99], [5.2, 5.88, 19.18], [8.65, 3.64, 19.56], [7.95, 6.06, 20.13], [4.68, 3.74, 20.54], [10.15, 7.22, 20.75], [2.94, 1.48, 21.12], [6.89, 4.02, 21.78], [9.69, 4.89, 22.16], [5.14, 1.74, 22.38], [5.12, 6.01, 22.77], [7.98, 1.89, 23.31], [7.95, 6.15, 23.7], [3.39, 3.01, 23.91], [6.22, 3.88, 24.28], [10.14, 6.4, 24.96], [6.19, 7.25, 25.32], [8.41, 4.15, 25.55], [5.15, 1.83, 25.88], [4.44, 4.27, 26.49], [7.96, 1.96, 26.82], [6.64, 5.42, 27.11], [9.46, 6.3, 27.5], [3.43, 2.0, 28.04], [12.06, 0.3, 1.25], [8.51, 2.63, 1.59], [13.1, 5.72, 1.84], [10.3, 4.88, 2.16], [13.07, 2.33, 2.81], [10.27, 1.48, 3.2], [14.85, 4.61, 3.43], [8.08, 0.35, 3.84], [12.0, 4.47, 4.36], [12.03, 0.2, 4.75], [9.8, 3.33, 4.95], [13.75, 2.51, 5.33], [13.08, 6.47, 6.01], [10.25, 5.64, 6.39], [11.55, 2.2, 6.59], [14.84, 4.51, 7.02], [8.72, 2.06, 7.5], [12.0, 4.36, 7.93], [13.31, 0.93, 8.13], [13.73, 6.67, 8.51], [9.81, 4.05, 9.19], [13.76, 3.26, 9.58], [11.53, 6.35, 9.76], [11.56, 2.1, 10.14], [15.47, 6.22, 10.68], [8.69, 1.96, 11.1], [13.26, 5.1, 11.35], [10.48, 4.18, 11.73], [13.28, 1.7, 12.33], [10.47, 0.83, 12.63], [15.04, 3.94, 12.92], [11.44, 6.25, 13.42], [12.2, 3.89, 14.13], [15.22, 6.08, 14.25], [10.09, 2.5, 14.44], [14.0, 1.96, 14.81], [17.15, 5.62, 15.63], [13.04, 6.51, 15.83], [12.03, 1.4, 16.17], [15.35, 3.71, 16.27], [11.62, 3.64, 17.18], [14.98, 1.36, 17.4], [13.67, 4.86, 17.68], [16.44, 6.02, 18.04], [10.45, 1.59, 18.58], [13.27, 2.46, 19.0], [11.91, 5.92, 19.25], [15.46, 3.63, 19.58], [14.73, 6.06, 20.22], [11.47, 3.75, 20.53], [16.94, 7.24, 20.76], [9.74, 1.51, 21.11], [13.68, 3.98, 21.8], [16.49, 4.89, 22.17], [11.94, 1.74, 22.37], [11.9, 6.01, 22.76], [14.76, 1.88, 23.31], [14.73, 6.15, 23.7], [10.18, 3.02, 23.9], [13.0, 3.89, 24.29], [16.93, 6.4, 24.96], [12.97, 7.25, 25.32], [15.2, 4.15, 25.56], [11.93, 1.83, 25.88], [11.22, 4.27, 26.49], [14.74, 1.96, 26.82], [13.42, 5.42, 27.11], [16.24, 6.3, 27.5], [10.21, 2.0, 28.04], [18.84, 0.3, 1.25], [15.3, 2.63, 1.59], [19.88, 5.72, 1.84], [17.08, 4.88, 2.16], [19.85, 2.34, 2.81], [17.05, 1.48, 3.2], [21.64, 4.61, 3.43], [14.86, 0.35, 3.84], [18.78, 4.47, 4.36], [18.81, 0.2, 4.75], [16.58, 3.33, 4.95], [20.53, 2.51, 5.33], [19.86, 6.48, 6.01], [17.03, 5.65, 6.39], [18.33, 2.2, 6.59], [21.62, 4.51, 7.01], [15.5, 2.06, 7.5], [18.78, 4.37, 7.92], [20.09, 0.93, 8.12], [20.52, 6.65, 8.49], [16.59, 4.06, 9.19], [20.54, 3.24, 9.56], [18.31, 6.37, 9.76], [18.34, 2.1, 10.16], [22.27, 6.22, 10.66], [15.5, 1.96, 11.08], [20.07, 5.09, 11.29], [17.27, 4.25, 11.72], [20.06, 1.71, 12.33], [17.27, 0.85, 12.69], [21.83, 3.94, 12.9], [18.29, 6.29, 13.29], [19.03, 3.93, 14.07], [22.01, 6.08, 14.24], [16.9, 2.64, 14.45], [20.76, 1.96, 14.83], [23.92, 5.56, 15.62], [19.96, 6.64, 15.9], [18.78, 1.42, 16.19], [22.09, 3.7, 16.29], [18.26, 3.7, 17.04], [21.71, 1.35, 17.4], [20.41, 4.84, 17.66], [23.23, 5.91, 18.04], [17.21, 1.59, 18.58], [20.0, 2.49, 18.98], [18.68, 5.97, 19.25], [22.21, 3.64, 19.58], [21.52, 6.06, 20.22], [18.24, 3.77, 20.53], [23.76, 7.19, 20.74], [16.53, 1.47, 21.12], [20.45, 3.99, 21.79], [23.27, 4.88, 22.17], [18.71, 1.74, 22.38], [18.69, 6.02, 22.75], [21.54, 1.88, 23.32], [21.51, 6.15, 23.7], [16.96, 3.02, 23.91], [19.77, 3.9, 24.29], [23.7, 6.4, 24.96], [19.75, 7.25, 25.32], [21.98, 4.15, 25.55], [18.71, 1.83, 25.88], [18.01, 4.27, 26.5], [21.52, 1.96, 26.82], [20.2, 5.43, 27.11], [23.02, 6.3, 27.5], [16.99, 2.0, 28.04]]}, "notes_on_the_results": {"doubts": ["For the O vacancy, at the boundary: the two grains differ in potential, which draws its charge to one side, and which a real boundary's space charge would partly screen."]}, "run_times": ["search for forms and paths on the learned potential PET-MAD (359 atoms): 8,749 s on 16 vCPUs (AMD EPYC).", "r²SCAN relaxations of forms, paths and saddles in the DFT code, 43 runs (239 to 359 atoms): 2 to 4,858 s each on 16 vCPUs (AMD EPYC, AMD EPYC 9755, Intel Xeon).", "search for forms and paths on the learned potential PET-MAD, 8 runs (239 to 359 atoms): 2 to 1,160 s each on 8 vCPUs (AMD EPYC, Intel Xeon).", "r²SCAN single point, with a search for lower electronic states, in the DFT code, 18 runs (359 atoms): 38 to 45 s each on one H100.", "HSE06 stresses of the perfect crystal, for its lattice, in the DFT code (12 atoms): 40 s on 16 vCPUs (AMD EPYC).", "HSE06 single point, with a search for lower electronic states, in the DFT code, 4 runs (359 atoms): 122 to 128 s each on one H100.", "r²SCAN electronic permittivity of the perfect crystal (12 atoms): 41 s on 16 vCPUs (AMD EPYC).", "DD-PBE0 stresses of the perfect crystal, for its lattice, in the DFT code (12 atoms): 44 s on 16 vCPUs (AMD EPYC).", "DD-PBE0 single point, with a search for lower electronic states, in the DFT code, 4 runs (359 atoms): 147 to 154 s each on one H100.", "PBEsol stresses of the perfect crystal, for its lattice, in the DFT code (12 atoms): 12 s on 16 vCPUs (AMD EPYC).", "PBEsol single point, with a search for lower electronic states, in the DFT code, 4 runs (359 atoms): 24 to 27 s each on one H100.", "r²SCAN single point, with a search for lower electronic states, in the DFT code, 5 runs (239 to 360 atoms): 19 to 41 s each on one H200.", "HSE06 single point, with a search for lower electronic states, in the DFT code, 4 runs (239 to 360 atoms): 51 to 115 s each on one H200.", "DD-PBE0 single point, with a search for lower electronic states, in the DFT code, 4 runs (239 to 360 atoms): 58 to 132 s each on one H200.", "PBEsol single point, with a search for lower electronic states, in the DFT code, 4 runs (239 to 360 atoms): 12 to 29 s each on one H200.", "r²SCAN band edges of the perfect crystal (12 atoms): 7 s on 16 vCPUs (Intel Xeon).", "HSE06 band edges of the perfect crystal (12 atoms): 17 s on 16 vCPUs (AMD EPYC).", "DD-PBE0 band edges of the perfect crystal (12 atoms): 18 s on 16 vCPUs (AMD EPYC).", "PBEsol band edges of the perfect crystal (12 atoms): 7 s on 16 vCPUs (AMD EPYC)."]}